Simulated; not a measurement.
{"material": "P6₂22 NbGe₂(10-10) on P-4m2 Ga₂AsP(100) [zincblende (110)]", "family": "metals on semiconductors and insulators", "design": {"substrate": "Ga2AsP", "film": "NbGe2", "fit": 1}, "method": "One abrupt interface between two stoichiometric slabs in vacuum, at 0 K, with the film strained to the substrate. Indices are on the axes of each space group's standard setting. Each crystal was relaxed beforehand in r²SCAN+rVV10 in VASP. The learned potential PET-MAD ranked its faces and endings, and with D3 chose the arrangement, and but for magnetic metals and some other magnets set the film's thinning and inner displacements and each slab's far face, which DFT holds as they are. r²SCAN+rVV10 in our DFT code (PAW, 480 eV, dipole correction) relaxed up to 6 Å on each side of the interface, and the same atoms of each slab alone, for up to three pairs of endings. The values are those of the pair with the highest work of separation less the cost of its two cuts, which is the potential's less what the bare slabs gain in DFT. Band edges are those of the unstrained bulk crystals in HSE06, plus any spin–orbit shift from r²SCAN in VASP, lined up by the atoms' potentials in each slab's middle, and followed to the interface along any field there.", "check_against_measurements": {"summary": "The barriers were compared with published measurements on 249 pairs, whatever face was measured and with a pair's two barriers related by its measured gap, and were 0.45 eV off for electrons and 0.53 for holes (root mean square), with the largest misses on wide gaps. Their differences between two substrates under one metal beat predicting none, though for electrons only narrowly without the gaps of over 5 eV, but those between two metals on one substrate didn't: they were 0.44 eV off against 0.38, though 70% of those measured at 0.2 eV or more had the right sign. The works were compared with those of 62 pairs, mostly from liquid drops on ceramics or glass and then raised by 28% (the median by which the solid metals' calculated surface energies exceed their liquids' measured surface tensions), and were 0.76 J/m² too high on average, most of all on nitrides, SiC and diamond, and their differences were worse than predicting none (1.04 against 0.54 J/m²). The dipole is unchecked. Where two metals' barriers were calculated to differ by 0.65 eV or more, the measured difference was typically a third of that, so a ranking of metals is the calculation's, and may not hold in real contacts. The 25 electron barriers that were calculated at 0.6 eV or less, with 1.5 eV or more for holes, were 0.5 eV too low on average. About a fifth of the library was added after this comparison: most of its magnets, ordered alloys and semimetals, every crystal of over 24 atoms, and those with Pr, Nd or a noble gas. Eleven electron barriers with those metals, seven of them Cr's, were then 0.77 eV off, or 0.43 without Cr on BN, which was 2.2 eV too low. Three more were stopped unfinished.", "properties": {"electron barrier": {"bar": "missed, with an error in a change of substrate of 0.63 eV, against a bar of 0.40 and 1.31 for predicting no change", "least_change_taken_as_resolved": "0.65 eV"}, "hole barrier": {"bar": "missed, with an error in a change of substrate of 0.80 eV, against a bar of 0.40 and 1.71 for predicting no change", "least_change_taken_as_resolved": "0.8 eV"}}, "failed": {"a barrier's change between two metals on one substrate": "an error of 0.44 eV, against a bar of 0.40 and 0.38 for predicting no change", "work of separation": "an error in a change of 1.04 J/m², against a bar of 0.45 and 0.54 for predicting no change"}}, "known_limit": "Against measurements of liquid metals on crystals with a gap, this method's works of separation did worse than predicting no change. They are those of ideal, clean faces, and can be many times the measured ones, above all on diamond, SiC and nitrides.", "warnings": ["Under this face, Ga₂AsP's ordered cell has planes with unlike shares of As and P, where a random alloy's are alike. So its bare levels and the values belong to this ordering and ending, and needn't be the alloy's.", "Ga₂AsP is a small ordered cell, which stands for a crystal whose mixed atoms are usually disordered. Its gap and band edges may differ from a random one's by a few tenths of an eV.", "Nothing tests how far the two crystals would react in time, or whether this interface could be grown. Other faces, endings or oxygen contents can give very different values."], "substrate": {"formula": "Ga2AsP", "space_group": "P-4m2", "lattice_lengths_A": [3.912, 3.912, 5.561], "face": "(100)", "cells_in_the_ending": 1, "outer_planes_before_relaxing": "GaP, GaAs at 2.0 Å", "on_the_relaxed_bare_face": "each element's outermost atom lies at a depth of 0.0 Å for P, 0.5 Å for Ga and 2.1 Å for As", "hse06_gap_eV": 1.76, "r2scan_rvv10_gap_without_spin_orbit_coupling_eV": 1.45, "spin_orbit_coupling_included": true, "bare_ionisation_energy_eV": 5.4, "bare_electron_affinity_eV": 3.64}, "film": {"formula": "NbGe2", "space_group": "P6_222", "lattice_lengths_A": [4.957, 4.957, 6.768], "face": "(10-10)", "cells_in_the_ending": 1, "outer_planes_before_relaxing": "Nb, Ge₂ at 0.7 Å, Ge at 1.4 Å, Nb₂ at 2.1 Å", "on_the_relaxed_bare_face": "each element's outermost atom lies at a depth of 0.0 Å for Nb and 0.2 Å for Ge", "note": "The lattice lengths are the unstrained crystal's, and the bare levels the strained film's.", "bare_work_function_eV": 3.81}, "fit": "2 cells of NbGe₂(10-10) on 3 of Ga₂AsP(100), with [0001] along [011], in 65.3 Å² and 126 atoms; the film is strained by +0.5% and −3.2% in the plane and +0.7% along its normal", "values": {"electron_barrier_eV": 1.05, "hole_barrier_eV": 0.71, "work_of_separation_J_per_m2": 1.49, "shortest_distance_across_A": 2.36, "interface_dipole_eV": -0.88}, "standard_errors": {}, "definitions": {"electron_barrier_eV": "The substrate's conduction edge less the Fermi level.", "hole_barrier_eV": "The Fermi level less the substrate's valence edge.", "work_of_separation_J_per_m2": "The energy to part the interface into two relaxed slabs, with the film still strained.", "shortest_distance_across_A": "The shortest distance between an atom of the substrate and one of the film.", "interface_dipole_eV": "How far joining raises the film's levels against the substrate's, from where a common vacuum level puts them."}, "search": ["the learned potential PET-MAD, with D3's dispersion, relaxed 32 placings of 4 pairs of endings, and has a work of separation of 1.59 J/m² for this one", "Ga₂AsP ends, before relaxing and in one cell of its face, in GaP, GaAs at 2.0 Å", "NbGe₂ ends, before relaxing and in one cell of its face, in Nb, Ge₂ at 0.7 Å, Ge at 1.4 Å, Nb₂ at 2.1 Å", "Ga₂AsP's indices are on its ordered cell's axes, and its (100) is the (110) face of its parent zincblende", "NbGe₂ is chiral, and the search may have laid it in either hand"], "other_endings": ["in the same DFT with Ga₂AsP ending in GaAs, GaP at 2.0 Å, which ranks 0.14 J/m² behind: electron barrier 1.10 eV, hole barrier 0.66 eV, dipole −0.92 eV and work of separation 1.34 J/m², with a bare ionisation energy of 5.38 eV for Ga₂AsP and Nb–Ga nearest across (its joined cell's furthest atom, of Ge, moved 1.00 Å)", "in the same DFT with NbGe₂ ending in Ge₂, Ge at 0.7 Å, Nb₂ at 1.4 Å, Ge at 2.2 Å, which ranks 0.40 J/m² behind: electron barrier 1.24 eV, hole barrier 0.52 eV, dipole −0.26 eV and work of separation 1.09 J/m², with a bare work function of 4.61 eV for NbGe₂ and Ge–P nearest across (its joined cell's furthest atom, of Ge, moved 0.58 Å)"], "bonding": "shortest distance across 2.36 Å (Ge–P, the film's atom first); contacts within 1.17 times their covalent radii and 0.7 Å of both atoms' shortest: Ge–P 3.1 per nm² at 2.36–2.42 Å, Nb–P 3.1 per nm² at 2.37–2.82 Å, Nb–Ga 4.6 per nm² at 2.69–3.04 Å, Ge–Ga 4.6 per nm² at 2.71–2.79 Å", "structure": {"cell_A": [[3.912, 5.561, 0.0], [-7.824, 5.561, 0.0], [0.0, 0.0, 50.4]], "symbols": "Ga As Ga P Ga As Ga P Ga As Ga P Ga As Ga P Ga As Ga P Ga As Ga P Ga As Ga P Ga As Ga P Ga As Ga P Ga As Ga P Ga As Ga P Ga As Ga P Ga As Ga P Ga As Ga P Ga As Ga P Ga As Ga P Ga As Ga P Ga As Ga P Ge Ge Ge Nb Nb Ge Ge Ge Nb Ge Ge Ge Nb Nb Ge Ge Ge Nb Ge Ge Ge Nb Nb Ge Ge Ge Nb Ge Ge Ge Nb Nb Ge Ge Ge Nb Ge Ge Ge Nb Nb Ge Ge Ge Nb Ge Ge Ge Nb Nb Ge Ge Ge Nb", "substrate_atoms": 72, "positions_from_the_learned_potential_A": [[-5.87, 4.55, 8.11], [-3.91, 5.73, 7.37], [-3.91, 7.0, 9.49], [-1.95, 8.34, 9.64], [-1.95, 9.71, 11.59], [-3.91, 5.6, 11.53], [-3.91, 7.0, 13.52], [-1.96, 8.34, 13.52], [-1.96, 9.68, 15.47], [-3.91, 5.56, 15.47], [-3.91, 7.0, 17.43], [-1.96, 8.34, 17.43], [-1.96, 9.68, 19.39], [-3.91, 5.56, 19.39], [-3.91, 7.0, 21.34], [-1.96, 8.34, 21.34], [-1.96, 9.68, 23.3], [-3.91, 5.56, 23.3], [-3.92, 6.96, 25.29], [-1.97, 8.32, 25.27], [-1.95, 9.66, 27.23], [-3.93, 5.56, 27.32], [-4.0, 7.03, 29.31], [-1.9, 8.24, 29.22], [1.96, 4.55, 8.11], [0.0, 0.17, 7.37], [0.01, 1.43, 9.49], [-5.86, 8.34, 9.64], [1.96, 4.15, 11.59], [0.0, 0.04, 11.53], [0.0, 1.44, 13.52], [-5.87, 8.34, 13.52], [1.96, 4.12, 15.47], [0.0, 0.0, 15.47], [0.0, 1.44, 17.43], [-5.87, 8.34, 17.43], [1.96, 4.12, 19.39], [0.0, 0.0, 19.39], [0.0, 1.44, 21.34], [-5.87, 8.34, 21.34], [1.96, 4.12, 23.3], [0.0, 0.0, 23.3], [0.01, 1.43, 25.27], [-5.86, 8.31, 25.15], [1.95, 4.24, 26.93], [-7.8, 5.57, 27.27], [-0.06, 1.42, 29.29], [1.9, 2.81, 28.73], [-1.96, 4.55, 8.11], [0.0, 5.73, 7.37], [0.01, 7.0, 9.49], [-1.95, 2.78, 9.64], [-1.95, 4.15, 11.59], [0.0, 5.6, 11.53], [0.0, 7.0, 13.52], [-1.96, 2.78, 13.52], [-1.96, 4.12, 15.47], [0.0, 5.56, 15.47], [0.0, 7.0, 17.43], [-1.96, 2.78, 17.43], [-1.96, 4.12, 19.39], [0.0, 5.56, 19.39], [0.0, 7.0, 21.34], [-1.96, 2.78, 21.34], [-1.96, 4.12, 23.3], [0.0, 5.56, 23.3], [-0.02, 6.99, 25.27], [-1.97, 2.77, 25.27], [-1.97, 4.12, 27.22], [-0.01, 5.56, 27.23], [0.1, 6.78, 29.38], [-2.03, 2.78, 29.2], [-2.14, 3.31, 43.03], [-1.94, 8.45, 43.02], [-2.04, 5.88, 42.36], [-4.29, 4.7, 41.59], [0.2, 7.07, 41.59], [-4.0, 7.27, 41.05], [-1.75, 8.43, 40.21], [-2.33, 3.33, 40.21], [-2.05, 5.88, 39.43], [-4.35, 4.74, 38.78], [0.26, 7.02, 38.78], [-4.0, 7.27, 38.1], [-2.38, 3.32, 37.31], [-1.71, 8.44, 37.31], [-2.05, 5.88, 36.56], [0.23, 7.06, 35.85], [-4.31, 4.71, 35.86], [-4.0, 7.27, 35.2], [-2.39, 3.38, 34.46], [-1.71, 8.41, 34.46], [-2.02, 5.9, 33.73], [-4.31, 4.71, 33.06], [0.26, 7.09, 33.01], [-3.98, 7.25, 32.11], [-1.7, 8.56, 31.54], [-2.34, 3.44, 31.5], [-1.96, 6.01, 30.91], [-6.05, 6.1, 43.03], [1.97, 5.67, 43.02], [1.87, 3.1, 42.36], [-0.38, 1.92, 41.59], [-3.71, 9.85, 41.59], [-0.09, 4.49, 41.05], [2.16, 5.65, 40.21], [-6.25, 6.11, 40.21], [1.86, 3.1, 39.43], [-0.44, 1.96, 38.78], [-3.65, 9.81, 38.78], [-0.09, 4.49, 38.1], [-6.3, 6.1, 37.31], [2.2, 5.66, 37.31], [1.87, 3.1, 36.56], [-3.7, 9.85, 35.86], [-0.41, 1.91, 35.85], [-0.09, 4.5, 35.18], [-6.28, 6.12, 34.43], [2.17, 5.62, 34.4], [1.85, 3.09, 33.82], [-0.47, 1.94, 33.09], [-3.67, 9.81, 33.08], [-0.04, 4.51, 32.09], [2.43, 5.57, 31.34], [-6.64, 6.06, 31.45], [1.85, 2.99, 31.06]], "relaxed_positions_A": [[-5.87, 4.55, 8.11], [-3.91, 5.73, 7.37], [-3.91, 7.0, 9.49], [-1.95, 8.34, 9.64], [-1.95, 9.71, 11.59], [-3.91, 5.6, 11.53], [-3.91, 7.0, 13.52], [-1.96, 8.34, 13.52], [-1.96, 9.68, 15.47], [-3.91, 5.56, 15.47], [-3.91, 7.0, 17.43], [-1.96, 8.34, 17.43], [-1.96, 9.68, 19.39], [-3.91, 5.56, 19.39], [-3.91, 7.0, 21.34], [-1.96, 8.34, 21.34], [-1.96, 9.68, 23.3], [-3.91, 5.56, 23.3], [-3.92, 6.97, 25.29], [-1.97, 8.33, 25.27], [-1.96, 9.65, 27.24], [-3.94, 5.56, 27.31], [-4.0, 7.02, 29.31], [-1.9, 8.21, 29.2], [1.96, 4.55, 8.11], [0.0, 0.17, 7.37], [0.01, 1.43, 9.49], [-5.86, 8.34, 9.64], [1.96, 4.15, 11.59], [0.0, 0.04, 11.53], [0.0, 1.44, 13.52], [-5.87, 8.34, 13.52], [1.96, 4.12, 15.47], [0.0, 0.0, 15.47], [0.0, 1.44, 17.43], [-5.87, 8.34, 17.43], [1.96, 4.12, 19.39], [0.0, 0.0, 19.39], [0.0, 1.44, 21.34], [-5.87, 8.34, 21.34], [1.96, 4.12, 23.3], [0.0, 0.0, 23.3], [0.0, 1.44, 25.28], [-5.86, 8.31, 25.17], [1.95, 4.22, 26.97], [-7.81, 5.57, 27.27], [-0.13, 1.37, 29.32], [1.85, 2.74, 28.72], [-1.96, 4.55, 8.11], [0.0, 5.73, 7.37], [0.01, 7.0, 9.49], [-1.95, 2.78, 9.64], [-1.95, 4.15, 11.59], [0.0, 5.6, 11.53], [0.0, 7.0, 13.52], [-1.96, 2.78, 13.52], [-1.96, 4.12, 15.47], [0.0, 5.56, 15.47], [0.0, 7.0, 17.43], [-1.96, 2.78, 17.43], [-1.96, 4.12, 19.39], [0.0, 5.56, 19.39], [0.0, 7.0, 21.34], [-1.96, 2.78, 21.34], [-1.96, 4.12, 23.3], [0.0, 5.56, 23.3], [-0.01, 7.01, 25.27], [-1.96, 2.79, 25.27], [-1.96, 4.16, 27.22], [-0.0, 5.59, 27.23], [0.14, 6.81, 29.38], [-2.02, 2.83, 29.18], [-2.12, 3.29, 43.03], [-1.92, 8.43, 43.02], [-2.02, 5.86, 42.36], [-4.27, 4.67, 41.59], [0.22, 7.05, 41.59], [-3.98, 7.25, 41.06], [-1.73, 8.41, 40.21], [-2.32, 3.31, 40.21], [-2.03, 5.86, 39.43], [-4.33, 4.72, 38.78], [0.28, 7.0, 38.78], [-3.99, 7.25, 38.11], [-2.37, 3.3, 37.31], [-1.69, 8.42, 37.32], [-2.03, 5.86, 36.56], [0.25, 7.04, 35.83], [-4.3, 4.68, 35.84], [-3.98, 7.25, 35.2], [-2.38, 3.35, 34.43], [-1.68, 8.38, 34.44], [-2.0, 5.88, 33.74], [-4.29, 4.71, 33.05], [0.26, 7.07, 32.92], [-3.97, 7.19, 32.09], [-1.66, 8.57, 31.52], [-2.35, 3.45, 31.49], [-1.9, 6.01, 30.94], [-6.03, 6.07, 43.03], [1.99, 5.65, 43.02], [1.89, 3.08, 42.36], [-0.36, 1.89, 41.59], [-3.69, 9.83, 41.59], [-0.07, 4.47, 41.06], [2.18, 5.63, 40.21], [-6.23, 6.09, 40.21], [1.88, 3.08, 39.43], [-0.42, 1.93, 38.78], [-3.63, 9.78, 38.78], [-0.07, 4.47, 38.11], [-6.28, 6.08, 37.31], [2.22, 5.64, 37.32], [1.88, 3.08, 36.56], [-3.68, 9.83, 35.85], [-0.39, 1.9, 35.84], [-0.08, 4.48, 35.17], [-6.28, 6.11, 34.4], [2.2, 5.61, 34.37], [1.87, 3.07, 33.83], [-0.43, 1.94, 33.05], [-3.67, 9.76, 33.07], [-0.0, 4.49, 32.11], [2.51, 5.52, 31.29], [-6.56, 6.0, 31.46], [1.86, 2.95, 31.08]], "largest_force_eV_per_A": 0.066}, "run_times": ["structure search with the learned potential PET-MAD and D3 (126 atoms): 288 s on 16 vCPUs (AMD EPYC).", "r²SCAN+rVV10 potentials and edges of a bulk crystal in our DFT code (4 atoms): 7 s on 16 vCPUs (Intel Xeon).", "HSE06 band edges of a bulk crystal in our DFT code (4 atoms): 6 s on 16 vCPUs (AMD EPYC).", "r²SCAN+rVV10 relaxation of a slab in our DFT code, 7 runs (54 to 126 atoms): 49 to 942 s each on 16 vCPUs (Intel Xeon).", "r²SCAN+rVV10 single point of a slab in our DFT code, 3 runs (126 atoms): 206 to 419 s each on 60 vCPUs (AMD EPYC, Intel Xeon).", "r²SCAN+rVV10 single point of a slab in our DFT code, 4 runs (54 to 72 atoms): 47 to 246 s each on 16 vCPUs (AMD EPYC, Intel Xeon)."]}